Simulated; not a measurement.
{"formula": "MoNi6Au", "space_group": "P4/mmm", "property": "orbital make-up of the electronic states", "method": {"name": "r²SCAN, with Löwdin's projections of the states", "program": "our DFT code", "known_error": "In our tests on 61 crystals, our DFT code and VASP agreed within 0.05 eV on a centre and 1 point on a share nine times in ten, but another choice of orbitals often changes a share by 10 to 60% of itself, and typically moves a centre by 0.1 eV, or by 0.3 for an early metal's d and 0.7 for a metal's p."}, "notes": ["Our DFT code projects the states on free atoms' orbitals, made orthogonal by Löwdin's method, and our own script averages over energy, so counts and shares are approximate.", "A shell's centre is the mean energy of the middle 80% of its filled states, over all its element's atoms, and its marks are the means around their 10% and 90% points. Its count includes its share of the bonds, so a formally empty shell has one too.", "Energies are from the Fermi level, and states are counted down to −12 eV, or −17 for Mo 4d. A shell may have gaps between its marks, so its centre is a mean and needn't be a level. Weight in a distant band can pull a mark far out, and the centre too.", "Densities of states are of both spins, and are converged to about 5%, except beside narrow peaks and in dips. Those at the Fermi level are averaged over about 0.1 eV, so beside a steep edge they take in its tail.", "The rest of the states lies in shells that aren't named, such as most elements' outer s, or in no orbital, as between the atoms. Most metals' empty p shells aren't projected on, so their neighbours' counts and shares take in part of that weight.", "These states are calculated without spin–orbit coupling, which would split Au 5d."], "caution": "The crystal's structure or ground state is in some doubt; see the notes after the results.", "structure": {"cell": {"a": 3.621, "c": 7.245}, "sites": [["Mo", "1a", 0, 0, 0], ["Ni", "1c", 0.5, 0.5, 0], ["Ni", "1d", 0.5, 0.5, 0.5], ["Ni", "4i", 0, 0.5, 0.2372], ["Au", "1b", 0, 0, 0.5]], "relaxed_in": "r²SCAN", "starting_structure": "a guess, made by putting other elements into a known structure and scaling its cell"}, "values": {"filled_shells": {"Mo 4d": {"electrons_per_atom": 5.3, "centre_eV": -3.69, "lower_mark_eV": -5.6, "upper_mark_eV": -1.3}, "Ni 3d": {"electrons_per_atom": 8.8, "centre_eV": -1.96, "lower_mark_eV": -4.1, "upper_mark_eV": -0.6}, "Au 5d": {"electrons_per_atom": 9.7, "centre_eV": -5.16, "lower_mark_eV": -6.3, "upper_mark_eV": -2.0}}, "states_at_the_fermi_level_per_eV_per_atom": 0.45, "mean_states_per_eV_per_atom_in_ranges_from_the_fermi_level": {"−1.5 to 0 eV": 1.84, "−0.3 to 0 eV": 0.88, "0 to 0.3 eV": 0.5, "0 to 1.5 eV": 0.8}, "shares_at_the_fermi_level_percent": {"Ni 3d": 67, "Mo 4d": 15, "Au 5d": 6, "the rest": 12}, "states_at_the_fermi_level_per_eV_per_atom_of_its_element": {"Mo 4d": 0.53, "Ni 3d": 0.4, "Au 5d": 0.2}}, "ground_state": {"method": "r²SCAN", "program": "our DFT code", "energy_above_hull_meV_per_atom": 47, "magnetic_order": "antiferromagnetic", "kind_of_order_is_decided_in_this_method": false}, "notes_on_the_results": {"notes": ["Within 1.5 eV of the Fermi level the density of states, per eV and atom and averaged over about 0.1 eV, is highest (2.54) at −1.25 eV. Within 1.5 eV of the Fermi level it is lowest (0.34) at the upper end of that range.", "The remaining notes are on the crystal's structure and ground state.", "The magnetic order is undecided, since the lowest states are too close to rank with confidence. DFT often gives a metal weak moments that the real one lacks, so this one's may not be real."]}, "run_times": {"this_property": ["Our DFT code, r²SCAN single point with density of states (16 atoms, 300 k-points, 1,620-point k-mesh for the density of states, spin-polarised): 62 s on 16 vCPUs (AMD EPYC)."]}}